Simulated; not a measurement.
{"reaction": "Si(CH3)3(N(CH3)2) + Br → Si(CH3)3(N(CH2)(CH3)) + HBr", "what": "Abstraction in the gas: Br takes H from C.", "about": "One reaction of two uncharged molecules in the gas. The first is a precursor for atomic layer or chemical vapour deposition, a fragment of one or the product of its earlier exchanges, and the other a co-reactant, etchant, by-product or radical that it may meet. Such reactions run where doses overlap, and are only analogues of those on a surface. The reaction was listed by rule, so the same pair may react faster in another way, and its molecules may never have been made. Each is taken as a monomer, though some, such as BH3 and many of Al's, dimerise. Formulas show which atoms are joined, and no multiple bonds.", "method": {"program": "PySCF 2.15.1, in Gaussian basis sets with density fitting. Elements beyond Kr have scalar-relativistic core potentials, and lighter ones no relativity.", "search": "The learned potential OrbMol-v2 searched each molecule's shapes, conformers and spins. It sought the path from random guesses with the bonds half made, and by drawing the free molecules together, and followed each saddle down on both sides. Isomers of one complex are taken to interconvert freely.", "structures": "The lowest few forms of each molecule and the lowest path's saddles were relaxed in ωB97X-D3(BJ), in def2-TZVP with def2-SVP on C and H. So were that path's intermediates, and the reactants' complex and the deepest one where the potential binds them by over 34 kJ/mol, in one whole spin. That functional also gave the harmonic vibrations (by finite differences), the dipoles, the Mayer bond orders and the Hirshfeld charges, whose free atoms are spherical, spin-restricted Hartree–Fock ones.", "energies": "Single points on those structures in def2-TZVPD, with no counterpoise correction. ωB97M-V is the main method, and each molecule has the spin that is lowest in it. Open shells are unrestricted, and so is a singlet saddle, pair's complex or molecule with a partly filled d shell, where ωB97X-D3(BJ) finds that lower. Those states were tested for stability only in that functional, from which the others start. The d⁰ molecules of Cr, Ru and Os were tested too, unless a doubt says otherwise, but are taken as open shells only where all four functionals prefer that by 8 kJ/mol or more, since exact exchange favours it. Other singlet molecules are restricted and untested. r²SCAN has no exact exchange, and usually puts barriers too low. Spin–orbit coupling is left out, but for the levels of free O, OH and halogen atoms, which are from separate first-order PBE0 runs in our DFT code.", "CCSD(T)": "On restricted Hartree–Fock orbitals with a frozen core, in def2-TZVPP, plus MP2's change on going to def2-QZVPP. It isn't extrapolated to a complete basis. Transition metals' outer s and p shells, and the d shells of Ga to Br and In to I, are correlated in these valence bases with no counterpoise correction, which overbinds their saddles and complexes (by up to 26 kJ/mol, or 39%, in a few tests in MP2).", "thermal_terms": "Ideal gases at 1 bar, of rigid rotors with unscaled harmonic vibrations, each in one conformer. The entropy of modes under about 100 cm⁻¹ is damped by Grimme's formula. All the methods share these terms.", "rates": "Transition-state theory from the free reactants over each saddle, with Eckart's tunnelling. That is in series with their meeting, as hard spheres 5 Å across, and with the products' parting, by detailed balance with such a meeting (or for a single product, with its falling apart at kT/h). They're forward rates, in the limit of high pressure, with any complex in a steady state. An error of 10 kJ/mol changes one eightfold at 300 °C. The shared entropies' error can be tenfold too, and isn't in the spread."}, "known_errors": ["Against measurements on small molecules, ωB97M-V missed three of our five marks. Its reaction enthalpies are off by 7 kJ/mol on average (8%) in 27 cases with no transition metal, which passed, and by 20 (24%) in 14 with one, which missed. Its 16 rates of abstraction are off threefold on average, which passed. Its 12 other rates are off twentyfold, and their changes between like cases by 106%, which missed. The worst are its only two of transition metals: Ti(NMe2)4 with NH3 is ten million times too slow, for no known reason, and Fe(CO)4 with H2, which changes spin, 20,000 times too fast. Its 20 activation energies are off by 7 kJ/mol (42%), which missed. In that order CCSD(T), which lacks that Ti case, is off by 6%, 16%, elevenfold, eightfold and 21%. Four more cases have no calculated rate. Nearly all the rates are of silanes and germanes, and none is of Mo, W, Ru, Rh or Ir, nor of an exchange between centres, a silylation, an addition to an oxo or a transfer of O.", "In 47 random cases with a rate, most of them small, a separate search from other random starts gave one over ten times higher in 1 (2%), by 300,000 times, and over ten times lower in 2.", "DFT refines only the potential's lowest saddle for a stage, unless that fails. "], "molecules": {"Si(CH3)3(N(CH3)2)": {"spin": "singlet", "reacting_bonds": ["C–H 1.10 Å, order 0.96"], "charges_e": ["C -0.07"], "dipole_D": 0.31, "symmetry_number": 1}, "Br": {"spin": "doublet", "dipole_D": 0.0, "symmetry_number": 1}, "Si(CH3)3(N(CH2)(CH3))": {"spin": "doublet", "dipole_D": 1.08, "symmetry_number": 1}, "HBr": {"spin": "singlet", "reacting_bonds": ["Br–H 1.42 Å, order 0.99"], "charges_e": ["Br -0.10"], "dipole_D": 0.95, "symmetry_number": 1}}, "reaction_enthalpy_at_298_K_kJ_mol": {"ωB97M-V": 19.0, "PW6B95-D3(BJ)": 10.0, "PBE0-D3(BJ)": 7.0, "r²SCAN-D4": -4.4, "CCSD(T)": 14.5, "range": "23.4 kJ/mol, 213% of their mean size", "signs": "differ"}, "of_which_zero_point_kJ_mol": -19.8, "reaction_entropy_at_298_K_J_mol_K": 33.9, "ωB97M-V_reaction_free_energy_at_1_bar_kJ_mol": {"100 °C": 6.3, "200 °C": 2.5, "300 °C": -1.4, "400 °C": -5.4}, "paths": [{"whole_spin": "doublet", "tries": 76, "path": "The lowest found. A lower one may exist.", "stages": [{"no_barrier": "On the potential the free products can fall together into the reactants' complex with no barrier. ωB97X-D3(BJ) single points at 20 places on that approach, from +3 to -68 kJ/mol over those molecules in their lowest spins, show none over 4 kJ/mol, though one between two of them wouldn't show, and that functional and basis tend to bind more than ωB97M-V does."}], "lowest_complexes_found": [{"what": "the reactants' complex", "enthalpy_over_the_free_reactants_at_298_K_kJ_mol": {"ωB97M-V": -61.8, "PW6B95-D3(BJ)": -75.1, "PBE0-D3(BJ)": -79.6, "r²SCAN-D4": -92.6, "range": "30.8 kJ/mol, 40% of their mean size", "signs": "agree"}, "entropy_at_298_K_J_mol_K": -126.3, "parting": ["C–H 1.10 Å, order 0.95"], "forming": ["Br–H 3.12 Å, order 0.00"], "other_bonds_between_the_two": ["N–Br 2.52 Å, order 0.41"], "charge_on_the_first_reactants_atoms_e": 0.24, "spin_on_them": 0.42}]}], "rates": {"no_saddle": "The methods enter only by the reaction's free energy, so their agreement says nothing of the rate's error.", "°C": [100, 200, 300, 400], "log10_rate_constant_cm3_per_molecule_and_s": {"ωB97M-V": [-10.4, -9.9, -9.6, -9.5], "PW6B95-D3(BJ)": [-9.6, -9.5, -9.4, -9.4], "PBE0-D3(BJ)": [-9.6, -9.5, -9.4, -9.4], "r²SCAN-D4": [-9.5, -9.4, -9.4, -9.4], "CCSD(T)": [-9.9, -9.6, -9.5, -9.4], "range": [0.9, 0.5, 0.2, 0.1]}, "ωB97M-V_log10_chance_per_collision": [-0.9, -0.5, -0.2, -0.1], "ωB97M-V_limited_at_300_°C_by": "the reactants' meeting, so this is only a ceiling, and the need to line up can make the real rate far lower"}, "run_times": ["search over shapes, conformers and spins, with the learned potential OrbMol-v2, 3 runs (2 to 22 atoms): 14 to 74 s each on 4 vCPUs (AMD EPYC, Intel Xeon).", "ωB97X-D3(BJ) relaxations and vibrations, and single points in four functionals, in PySCF, 2 runs (21 to 22 atoms): 660 to 1,014 s each on 8 vCPUs (AMD EPYC).", "ωB97X-D3(BJ) relaxations and vibrations, and single points in four functionals, in PySCF, 2 runs (1 to 2 atoms): 7 to 10 s each on 4 vCPUs (AMD EPYC).", "search for a reaction's path, with the learned potential OrbMol-v2 (23 atoms): 1,041 s on 16 vCPUs (AMD EPYC).", "ωB97X-D3(BJ) single points along a path, in PySCF (23 atoms): 1,769 s on 8 vCPUs (Intel Xeon).", "ωB97X-D3(BJ) relaxation of a complex, its vibrations, and single points in four functionals, in PySCF (23 atoms): 4,207 s on 8 vCPUs (Intel Xeon).", "CCSD(T) in a triple-zeta basis, and MP2 in that and a quadruple-zeta one, in PySCF, 2 runs (21 to 22 atoms): 2,165 to 13,246 s each on 32 vCPUs (AMD EPYC).", "CCSD(T) in a triple-zeta basis, and MP2 in that and a quadruple-zeta one, in PySCF, 2 runs (1 to 2 atoms): 5 to 6 s each on 4 vCPUs (AMD EPYC)."]}